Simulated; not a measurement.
{"formula": "Ag3Ga3SiSe8", "space_group": "P-4", "property": "Bader charges", "method": {"name": "r²SCAN+rVV10, with Bader's analysis of the density", "program": "our DFT code", "known_error": "In our tests on over 100 crystals, our DFT code's and VASP's mean charges of an element differed by 0.01 e in the median, and by about 0.3 e at most, in perchlorates, where our DFT code's match a calculation with all the electrons."}, "notes": ["Sites are numbered by element in the order of the structure's list, and are given only where an element's atoms differ by 0.05 e or more.", "A Bader charge is not an oxidation state: in a salt it's usually smaller, and in an alloy it also counts how the atoms share the space.", "Our own script averages the atoms' charges, and gives any maximum of the density on a bond between two like atoms of a non-metal or metalloid to those atoms.", "The remaining notes are on the crystal's structure and ground state.", "r²SCAN+rVV10 puts Cu's and Ag's filled d levels too high, so such a compound's gap is typically 0.6 to 1.1 eV too narrow, and can close."], "values": {"mean_charges_e": {"Ag": 0.34, "Ga": 1.09, "Si": 2.19, "Se": -0.81}, "charges_of_unlike_sites_e": {"Se1": -0.9, "Se2": -0.72}, "mean_basin_volumes_Å3": {"Ag": 22.8, "Ga": 14.6, "Si": 8.8, "Se": 31.2}}, "structure": {"cell": {"a": 5.967, "c": 10.415}, "sites": [["Ag", "1a", 0, 0, 0], ["Ag", "2g", 0, 0.5, 0.2648], ["Ga", "1c", 0.5, 0.5, 0], ["Ga", "2g", 0, 0.5, 0.7375], ["Si", "1b", 0, 0, 0.5], ["Se", "4h", 0.2226, 0.2548, 0.6032], ["Se", "4h", 0.2504, 0.7192, 0.8683]], "relaxed_in": "r²SCAN+rVV10", "starting_structure": "a guess, made by putting other elements into another crystal's structure, and relaxing or resizing it with learned potentials"}, "ground_state": {"method": "r²SCAN+rVV10", "program": "our DFT code", "energy_above_hull_meV_per_atom": 3, "magnetic_order": "none"}, "run_times": {"this_property": ["Our DFT code, r²SCAN+rVV10 single point with Bader charges (15 atoms, 100 k-points): 53 s on 4 vCPUs (AMD EPYC)."]}}